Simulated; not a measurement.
{"series": "Pairs of P on a site of Si with a defect on a site of Zr in zircon-type ZrSiO4, at the charge +1", "what_changes": "the partner", "about": "These values are gathered from the members' own records, and the series may have further members that aren't given here. A pair of members is compared in the methods that have both. The methods disagree on it if two put it in opposite orders, each by more than any stated margin, and it's otherwise too close to tell if one is within that margin. Signs are counted likewise. A percentage is null where the mean size is within the margin. Agreement between methods doesn't show that they're right.", "quantities": [{"quantity": "the relaxation volume with the Fermi level tied to the conduction band's edge, in Å³", "methods_and_checks": ["Plane-wave PAW DFT, from supercells' stresses, with each method on its own lattice. Against measurements, and as a share of their mean size, HSE06 missed the volumes of 12 dopants in Si, Ge, GaAs and diamond by 20% on average, the pressure shifts of 16 levels in Si, Ge, GaAs and InP by 19%, and the traceless dipoles of 6 defects in Si and diamond by 26%, with every clear sign right. Most of those levels' shifts are largely the band's own. No other host was checked, and so no oxide or nitride."], "members": [{"member": "La on a site of Zr", "HSE06": 21.1, "DD-r²SCAN": 20.8, "HSEsol": 19.8}, {"member": "Y on a site of Zr", "HSE06": 12.1, "DD-r²SCAN": 12.0, "HSEsol": 10.6}], "agreement": {"margin": 0.7, "all methods": {"on_each_member's_sign": {"agree": 2, "disagree": 0}, "on_each_pair's_order": {"agree": 1, "disagree": 0}}, "DD-r²SCAN against HSE06": {"on_each_member's_sign": {"agree": 2, "disagree": 0}, "on_each_pair's_order": {"agree": 1, "disagree": 0}, "mean_difference": -0.2, "mean_absolute_difference_as_percent_of_the_mean_size": 1.2, "mean_absolute_difference_in_changes_between_members_as_percent_of_their_mean_size": 2.2}, "HSEsol against HSE06": {"on_each_member's_sign": {"agree": 2, "disagree": 0}, "on_each_pair's_order": {"agree": 1, "disagree": 0}, "mean_difference": -1.4, "mean_absolute_difference_as_percent_of_the_mean_size": 8.4, "mean_absolute_difference_in_changes_between_members_as_percent_of_their_mean_size": 2.2}}}]}